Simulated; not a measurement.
{"material": "R-3c AlF₃(01-12) on P4₂/mnm MgF₂(100)", "family": "junctions of semiconductors and insulators", "design": {"substrate": "MgF2", "film": "AlF3", "fit": 1}, "method": "One abrupt interface between two stoichiometric slabs in vacuum, at 0 K, with the film strained to the substrate. Indices are on the axes of each space group's standard setting. Each crystal was relaxed beforehand in r²SCAN+rVV10 in VASP. The learned potential PET-MAD ranked its faces and endings, and with D3 chose the arrangement, and but for magnetic metals and some other magnets set the film's thinning and inner displacements and each slab's far face, which DFT holds as they are. r²SCAN+rVV10 in our DFT code (PAW, 480 eV, dipole correction) relaxed up to 6 Å on each side of the interface, and the same atoms of each slab alone, for up to three pairs of endings. The values are those of the pair with the highest work of separation less the cost of its two cuts, which is the potential's less what the bare slabs gain in DFT. Band edges are those of the unstrained bulk crystals in HSE06, plus any spin–orbit shift from r²SCAN in VASP, lined up by the atoms' potentials in each slab's middle, and followed to the interface along any field there.", "check_against_measurements": {"summary": "The valence offsets were compared with published measurements on 103 pairs, whatever face was measured, and the conduction offsets on 40, many of them derived from measured gaps. They were 0.91 and 0.93 eV off (root mean square). Half of the valence offsets were within 0.38 eV, but 19 missed by over 1 eV, and the worst by 3.9 eV. Sorted afterwards, those with a face that is said to be made neutral by a partly filled plane, or with a warning of a field, did no better than predicting no change, and those with a gap of over 6 eV were about 1.2 eV off. The work and the dipole are unchecked. About a fifth of the library was added after this comparison: most of its magnets, ordered alloys and semimetals, every crystal of over 24 atoms, and those with Pr, Nd or a noble gas.", "properties": {"valence offset": {"bar": "missed, with a mean error in a change of 0.92 eV, against a bar of 0.35 and 1.76 for predicting no change", "least_change_taken_as_resolved": "0.95 eV"}, "conduction offset": {"bar": "missed, with a mean error in a change of 0.70 eV, against a bar of 0.35 and 1.42 for predicting no change", "least_change_taken_as_resolved": "0.95 eV"}}}, "known_limit": "Our DFT code often warns that a k-mesh, which is shifted off Γ, lacks the crystal's symmetry. For 107 bulk crystals with that warning, the HSE06 gaps were within 0.1 eV of VASP's. Its effect on the slabs is untested.", "warnings": ["Nothing tests how far the two crystals would react in time, or whether this interface could be grown. Other faces, endings or oxygen contents can give very different values."], "caution": "Some of these results are doubtful; see the notes after them.", "substrate": {"formula": "MgF2", "space_group": "P4_2/mnm", "lattice_lengths_A": [4.586, 4.586, 3.027], "face": "(100)", "cells_in_the_ending": 1, "outer_planes_before_relaxing": "F, Mg at 0.9 Å, F at 1.8 Å, F at 2.3 Å", "on_the_relaxed_bare_face": "each element's outermost atom lies at a depth of 0.0 Å for F and 1.0 Å for Mg", "hse06_gap_eV": 9.63, "r2scan_rvv10_gap_without_spin_orbit_coupling_eV": 8.14, "spin_orbit_coupling_included": false, "bare_ionisation_energy_eV": 11.61, "bare_electron_affinity_eV": 1.98}, "film": {"formula": "AlF3", "space_group": "R-3c", "lattice_lengths_A": [4.795, 4.795, 12.48], "face": "(01-12)", "cells_in_the_ending": 1, "outer_planes_before_relaxing": "F, F₂ at 1.4 Å, Al₂ at 1.7 Å, F₂ at 2.1 Å (the cut goes through a plane of F₂, and leaves it partly filled, with F)", "on_the_relaxed_bare_face": "each element's outermost atom lies at a depth of 0.0 Å for F and 1.5 Å for Al", "note": "The lattice lengths are the unstrained crystal's, and the bare levels the strained film's.", "hse06_gap_eV": 10.75, "r2scan_rvv10_gap_without_spin_orbit_coupling_eV": 9.22, "spin_orbit_coupling_included": false, "bare_ionisation_energy_eV": 13.57, "bare_electron_affinity_eV": 2.82}, "fit": "3 cells of AlF₃(01-12) on 5 of MgF₂(100), with [2-1-10] along [010], in 69.4 Å² and 264 atoms; the film is strained by +0.9% and −4.3% in the plane and −0.8% along its normal", "values": {"valence_offset_eV": -0.0, "conduction_offset_eV": 1.11, "work_of_separation_J_per_m2": 1.26, "shortest_distance_across_A": 1.78, "interface_dipole_eV": 1.96, "alignment": "between types I and II, as the two valence edges are nearly level"}, "standard_errors": {}, "definitions": {"valence_offset_eV": "The film's valence edge less the substrate's.", "conduction_offset_eV": "The film's conduction edge less the substrate's.", "work_of_separation_J_per_m2": "The energy to part the interface into two relaxed slabs, with the film still strained.", "shortest_distance_across_A": "The shortest distance between an atom of the substrate and one of the film.", "interface_dipole_eV": "How far joining raises the film's levels against the substrate's, from where a common vacuum level puts them."}, "search": ["the learned potential PET-MAD, with D3's dispersion, relaxed 32 placings, and has a work of separation of 1.23 J/m² for this one", "MgF₂ ends, before relaxing and in one cell of its face, in F, Mg at 0.9 Å, F at 1.8 Å, F at 2.3 Å", "AlF₃ ends, before relaxing and in one cell of its face, in F, F₂ at 1.4 Å, Al₂ at 1.7 Å, F₂ at 2.1 Å (the cut goes through a plane of F₂, and leaves it partly filled, with F)"], "other_endings": [], "bonding": "shortest distance across 1.78 Å (Al–F, the film's atom first); contacts within 1.17 times their covalent radii and 0.7 Å of both atoms' shortest: Al–F 4.3 per nm² at 1.78–1.89 Å, F–Mg 5.8 per nm² at 1.84–2.30 Å", "structure": {"cell_A": [[0.0, 4.586, 0.0], [-15.133, 0.0, 0.0], [0.0, 0.0, 53.76]], "symbols": "F Mg F F Mg F F Mg F F Mg F F Mg F F Mg F F Mg F F Mg F F Mg F F Mg F F Mg F F Mg F F Mg F F Mg F F Mg F F Mg F F Mg F F Mg F F Mg F F Mg F F Mg F F Mg F F Mg F F Mg F F Mg F F Mg F F Mg F F Mg F F Mg F F Mg F F Mg F F Mg F F Mg F F Mg F F Mg F F Mg F F Mg F F Mg F F Mg F F Mg F F F F Al Al F F F F F F Al Al F F F F F F Al Al F F F F F F Al Al F F F F F F Al Al F F F F F F Al Al F F F F F F Al Al F F F F F F Al Al F F F F F F Al Al F F F F F F Al Al F F F F F F Al Al F F F F F F Al Al F F F F F F Al Al F F F F F F Al Al F F F F F F Al Al F F F F F F Al Al F F F F F F Al Al F F F F F F Al Al F F F", "substrate_atoms": 120, "positions_from_the_learned_potential_A": [[-12.11, 1.64, 7.26], [-10.59, 2.24, 8.24], [-12.11, 3.31, 9.09], [-10.59, 0.95, 9.7], [-12.11, 0.0, 10.58], [-10.59, 3.66, 11.46], [-12.11, 1.37, 11.99], [-10.59, 2.29, 12.89], [-12.11, 3.2, 13.79], [-10.59, 0.9, 14.27], [-12.11, 0.0, 15.18], [-10.59, 3.68, 16.08], [-12.11, 1.39, 16.57], [-10.59, 2.29, 17.47], [-12.11, 3.2, 18.38], [-10.59, 0.9, 18.86], [-12.11, 0.0, 19.77], [-10.56, 3.66, 20.7], [-12.1, 1.37, 21.18], [-10.6, 2.24, 22.08], [-12.03, 3.19, 22.92], [-10.65, 0.84, 23.57], [-12.34, 4.51, 24.28], [-11.58, 4.35, 25.96], [-9.08, 1.64, 7.26], [-7.57, 2.24, 8.24], [-9.08, 3.31, 9.09], [-7.57, 0.95, 9.7], [-9.08, 0.0, 10.58], [-7.57, 3.66, 11.46], [-9.08, 1.37, 11.99], [-7.57, 2.29, 12.89], [-9.08, 3.2, 13.79], [-7.57, 0.9, 14.27], [-9.08, 0.0, 15.18], [-7.57, 3.68, 16.08], [-9.08, 1.39, 16.57], [-7.57, 2.29, 17.47], [-9.08, 3.2, 18.38], [-7.57, 0.9, 18.86], [-9.08, 0.0, 19.77], [-7.6, 3.67, 20.69], [-9.06, 1.34, 21.27], [-7.54, 2.27, 22.09], [-9.07, 3.12, 23.2], [-7.44, 0.94, 23.62], [-9.01, 0.11, 24.34], [-6.99, 4.18, 25.85], [-6.05, 1.64, 7.26], [-4.54, 2.24, 8.24], [-6.05, 3.31, 9.09], [-4.54, 0.95, 9.7], [-6.05, 0.0, 10.58], [-4.54, 3.66, 11.46], [-6.05, 1.37, 11.99], [-4.54, 2.29, 12.89], [-6.05, 3.2, 13.79], [-4.54, 0.9, 14.27], [-6.05, 0.0, 15.18], [-4.54, 3.68, 16.08], [-6.05, 1.39, 16.57], [-4.54, 2.29, 17.47], [-6.05, 3.2, 18.38], [-4.54, 0.9, 18.86], [-6.05, 0.0, 19.77], [-4.56, 3.68, 20.66], [-6.05, 1.4, 21.17], [-4.51, 2.39, 22.11], [-6.14, 3.28, 22.93], [-4.5, 0.92, 23.35], [-5.8, 4.55, 24.41], [-4.43, 3.29, 24.77], [-3.03, 1.64, 7.26], [-1.51, 2.24, 8.24], [-3.03, 3.31, 9.09], [-1.51, 0.95, 9.7], [-3.03, 0.0, 10.58], [-1.51, 3.66, 11.46], [-3.03, 1.37, 11.99], [-1.51, 2.29, 12.89], [-3.03, 3.2, 13.79], [-1.51, 0.9, 14.27], [-3.03, 0.0, 15.18], [-1.51, 3.68, 16.08], [-3.03, 1.39, 16.57], [-1.51, 2.29, 17.47], [-3.03, 3.2, 18.38], [-1.51, 0.9, 18.86], [-3.03, 0.0, 19.77], [-1.51, 3.64, 20.6], [-3.04, 1.39, 21.16], [-1.52, 2.26, 22.03], [-2.9, 3.32, 22.85], [-1.54, 1.0, 23.64], [-3.08, 4.58, 24.41], [-1.64, 4.15, 25.74], [-0.0, 1.64, 7.26], [-13.62, 2.24, 8.24], [-0.0, 3.31, 9.09], [-13.62, 0.95, 9.7], [-0.0, 0.0, 10.58], [-13.62, 3.66, 11.46], [-15.13, 1.37, 11.99], [-13.62, 2.29, 12.89], [0.0, 3.2, 13.79], [-13.62, 0.9, 14.27], [0.0, 0.0, 15.18], [-13.62, 3.68, 16.08], [0.0, 1.39, 16.57], [-13.62, 2.29, 17.47], [0.0, 3.2, 18.38], [-13.62, 0.9, 18.86], [0.0, 0.0, 19.77], [-13.6, 3.67, 20.66], [-0.0, 1.37, 21.16], [-13.67, 2.35, 22.1], [-0.12, 3.3, 22.87], [-13.69, 0.93, 23.39], [-0.03, 4.54, 24.43], [-13.74, 3.35, 24.83], [-0.33, 4.3, 46.5], [-14.52, 2.24, 45.22], [-12.05, 2.7, 45.27], [-0.45, 3.7, 44.95], [-13.09, 1.45, 44.6], [-11.64, 0.47, 44.4], [-14.05, 4.58, 44.39], [-13.19, 2.04, 42.97], [-0.57, 3.18, 43.11], [-12.31, 0.01, 41.74], [-14.83, 0.55, 41.75], [-13.32, 1.42, 41.29], [-0.7, 3.71, 41.37], [-14.33, 2.84, 40.92], [-11.81, 2.3, 40.92], [-0.8, 4.27, 39.61], [-13.43, 0.88, 39.61], [-15.04, 2.3, 38.29], [-12.52, 2.84, 38.3], [-0.91, 3.72, 37.89], [-13.52, 1.42, 37.89], [-12.0, 0.55, 37.49], [-14.53, 0.0, 37.49], [-13.61, 1.97, 36.18], [-1.02, 3.17, 36.18], [-12.72, 0.0, 34.86], [-0.1, 0.55, 34.87], [-13.72, 1.42, 34.46], [-1.11, 3.72, 34.46], [-14.73, 2.84, 34.07], [-12.2, 2.3, 34.06], [-1.2, 4.27, 32.75], [-13.83, 0.88, 32.75], [-0.35, 2.29, 31.43], [-12.96, 2.85, 31.45], [-1.35, 3.72, 31.03], [-13.96, 1.43, 31.03], [-12.43, 0.56, 30.63], [-14.96, 4.58, 30.61], [-14.09, 1.98, 29.31], [-1.51, 3.18, 29.3], [-13.22, 0.02, 27.99], [-0.64, 0.59, 27.99], [-14.22, 1.46, 27.58], [-1.61, 3.73, 27.58], [-0.08, 2.9, 27.22], [-12.68, 2.32, 27.18], [-14.43, 0.97, 25.91], [-10.42, 4.3, 46.5], [-9.47, 2.24, 45.22], [-7.01, 2.7, 45.27], [-10.54, 3.7, 44.95], [-8.04, 1.45, 44.6], [-6.6, 0.47, 44.4], [-9.0, 4.58, 44.39], [-8.14, 2.04, 42.97], [-10.66, 3.18, 43.11], [-7.27, 0.01, 41.74], [-9.78, 0.55, 41.75], [-8.28, 1.42, 41.29], [-10.79, 3.71, 41.37], [-9.28, 2.84, 40.92], [-6.76, 2.3, 40.92], [-10.89, 4.27, 39.61], [-8.38, 0.88, 39.61], [-10.0, 2.3, 38.29], [-7.47, 2.84, 38.3], [-11.0, 3.72, 37.89], [-8.48, 1.42, 37.89], [-6.96, 0.55, 37.49], [-9.48, 0.0, 37.49], [-8.57, 1.97, 36.18], [-11.11, 3.17, 36.18], [-7.67, 0.0, 34.86], [-10.19, 0.55, 34.87], [-8.68, 1.42, 34.46], [-11.2, 3.72, 34.46], [-9.68, 2.84, 34.07], [-7.16, 2.3, 34.06], [-11.29, 4.27, 32.75], [-8.78, 0.88, 32.75], [-10.44, 2.28, 31.46], [-7.91, 2.86, 31.47], [-11.44, 3.72, 31.04], [-8.92, 1.43, 31.05], [-7.39, 0.56, 30.63], [-9.91, 4.58, 30.63], [-9.03, 2.01, 29.36], [-11.58, 3.15, 29.34], [-8.2, 4.57, 28.08], [-10.7, 0.57, 28.13], [-9.19, 1.42, 27.67], [-11.69, 3.74, 27.63], [-10.15, 2.86, 27.24], [-7.67, 2.26, 27.24], [-9.29, 0.92, 25.97], [-5.38, 4.3, 46.5], [-4.43, 2.24, 45.22], [-1.96, 2.7, 45.27], [-5.5, 3.7, 44.95], [-3.0, 1.45, 44.6], [-1.55, 0.47, 44.4], [-3.96, 4.58, 44.39], [-3.1, 2.04, 42.97], [-5.62, 3.18, 43.11], [-2.22, 0.01, 41.74], [-4.74, 0.55, 41.75], [-3.23, 1.42, 41.29], [-5.75, 3.71, 41.37], [-4.24, 2.84, 40.92], [-1.72, 2.3, 40.92], [-5.85, 4.27, 39.61], [-3.34, 0.88, 39.61], [-4.95, 2.3, 38.29], [-2.43, 2.84, 38.3], [-5.96, 3.72, 37.89], [-3.43, 1.42, 37.89], [-1.92, 0.55, 37.49], [-4.44, 0.0, 37.49], [-3.53, 1.97, 36.18], [-6.06, 3.17, 36.18], [-2.63, 0.0, 34.86], [-5.15, 0.55, 34.87], [-3.63, 1.42, 34.46], [-6.16, 3.72, 34.46], [-4.64, 2.84, 34.07], [-2.12, 2.3, 34.06], [-6.25, 4.27, 32.75], [-3.74, 0.88, 32.75], [-5.39, 2.29, 31.44], [-2.88, 2.86, 31.43], [-6.39, 3.72, 31.04], [-3.87, 1.43, 31.02], [-2.35, 0.56, 30.62], [-4.87, 4.58, 30.61], [-4.01, 1.96, 29.28], [-6.53, 3.17, 29.33], [-3.13, 0.01, 27.93], [-5.68, 0.55, 27.95], [-4.16, 1.44, 27.55], [-6.7, 3.71, 27.62], [-5.19, 2.85, 27.2], [-2.63, 2.32, 27.14], [-4.28, 0.89, 25.85]], "relaxed_positions_A": [[-12.11, 1.64, 7.26], [-10.59, 2.24, 8.24], [-12.11, 3.31, 9.09], [-10.59, 0.95, 9.7], [-12.11, 0.0, 10.58], [-10.59, 3.66, 11.46], [-12.11, 1.37, 11.99], [-10.59, 2.29, 12.89], [-12.11, 3.2, 13.79], [-10.59, 0.9, 14.27], [-12.11, 0.0, 15.18], [-10.59, 3.68, 16.08], [-12.11, 1.39, 16.57], [-10.59, 2.29, 17.47], [-12.11, 3.2, 18.38], [-10.59, 0.9, 18.86], [-12.11, 0.0, 19.77], [-10.56, 3.66, 20.7], [-12.11, 1.37, 21.18], [-10.6, 2.24, 22.09], [-12.02, 3.2, 22.93], [-10.65, 0.84, 23.58], [-12.35, 4.52, 24.29], [-11.56, 4.32, 25.96], [-9.08, 1.64, 7.26], [-7.57, 2.24, 8.24], [-9.08, 3.31, 9.09], [-7.57, 0.95, 9.7], [-9.08, 0.0, 10.58], [-7.57, 3.66, 11.46], [-9.08, 1.37, 11.99], [-7.57, 2.29, 12.89], [-9.08, 3.2, 13.79], [-7.57, 0.9, 14.27], [-9.08, 0.0, 15.18], [-7.57, 3.68, 16.08], [-9.08, 1.39, 16.57], [-7.57, 2.29, 17.47], [-9.08, 3.2, 18.38], [-7.57, 0.9, 18.86], [-9.08, 0.0, 19.77], [-7.6, 3.67, 20.69], [-9.06, 1.33, 21.27], [-7.54, 2.27, 22.09], [-9.07, 3.12, 23.2], [-7.45, 0.93, 23.63], [-9.02, 0.1, 24.35], [-6.97, 4.18, 25.87], [-6.05, 1.64, 7.26], [-4.54, 2.24, 8.24], [-6.05, 3.31, 9.09], [-4.54, 0.95, 9.7], [-6.05, 0.0, 10.58], [-4.54, 3.66, 11.46], [-6.05, 1.37, 11.99], [-4.54, 2.29, 12.89], [-6.05, 3.2, 13.79], [-4.54, 0.9, 14.27], [-6.05, 0.0, 15.18], [-4.54, 3.68, 16.08], [-6.05, 1.39, 16.57], [-4.54, 2.29, 17.47], [-6.05, 3.2, 18.38], [-4.54, 0.9, 18.86], [-6.05, 0.0, 19.77], [-4.56, 3.68, 20.67], [-6.05, 1.39, 21.18], [-4.51, 2.4, 22.13], [-6.15, 3.28, 22.94], [-4.49, 0.91, 23.36], [-5.8, 4.56, 24.42], [-4.43, 3.29, 24.77], [-3.03, 1.64, 7.26], [-1.51, 2.24, 8.24], [-3.03, 3.31, 9.09], [-1.51, 0.95, 9.7], [-3.03, 0.0, 10.58], [-1.51, 3.66, 11.46], [-3.03, 1.37, 11.99], [-1.51, 2.29, 12.89], [-3.03, 3.2, 13.79], [-1.51, 0.9, 14.27], [-3.03, 0.0, 15.18], [-1.51, 3.68, 16.08], [-3.03, 1.39, 16.57], [-1.51, 2.29, 17.47], [-3.03, 3.2, 18.38], [-1.51, 0.9, 18.86], [-3.03, 0.0, 19.77], [-1.51, 3.64, 20.6], [-3.04, 1.39, 21.16], [-1.52, 2.26, 22.03], [-2.9, 3.32, 22.86], [-1.54, 1.0, 23.65], [-3.07, 4.58, 24.42], [-1.64, 4.16, 25.75], [-0.0, 1.64, 7.26], [-13.62, 2.24, 8.24], [-0.0, 3.31, 9.09], [-13.62, 0.95, 9.7], [-0.0, 0.0, 10.58], [-13.62, 3.66, 11.46], [-15.13, 1.37, 11.99], [-13.62, 2.29, 12.89], [0.0, 3.2, 13.79], [-13.62, 0.9, 14.27], [0.0, 0.0, 15.18], [-13.62, 3.68, 16.08], [0.0, 1.39, 16.57], [-13.62, 2.29, 17.47], [0.0, 3.2, 18.38], [-13.62, 0.9, 18.86], [0.0, 0.0, 19.77], [-13.6, 3.67, 20.67], [0.0, 1.38, 21.16], [-13.67, 2.36, 22.11], [-0.13, 3.3, 22.88], [-13.7, 0.92, 23.39], [-0.03, 4.54, 24.44], [-13.73, 3.34, 24.82], [-0.34, 4.29, 46.51], [-14.52, 2.24, 45.22], [-12.06, 2.69, 45.27], [-0.46, 3.69, 44.95], [-13.09, 1.45, 44.6], [-11.65, 0.47, 44.4], [-14.05, 4.57, 44.4], [-13.2, 2.04, 42.97], [-0.58, 3.17, 43.12], [-12.32, 0.0, 41.75], [-14.84, 0.55, 41.75], [-13.33, 1.41, 41.29], [-0.71, 3.7, 41.37], [-14.33, 2.84, 40.93], [-11.81, 2.29, 40.92], [-0.81, 4.26, 39.61], [-13.43, 0.87, 39.61], [-15.05, 2.29, 38.29], [-12.52, 2.84, 38.3], [-0.92, 3.71, 37.9], [-13.53, 1.42, 37.9], [-12.01, 0.55, 37.5], [-14.53, -0.0, 37.49], [-13.62, 1.97, 36.18], [-1.02, 3.17, 36.18], [-12.73, -0.0, 34.86], [-0.11, 0.54, 34.87], [-13.73, 1.42, 34.47], [-1.12, 3.71, 34.47], [-14.73, 2.84, 34.07], [-12.21, 2.29, 34.07], [-1.21, 4.26, 32.75], [-13.83, 0.87, 32.75], [-0.35, 2.29, 31.43], [-12.96, 2.85, 31.45], [-1.35, 3.72, 31.03], [-13.96, 1.42, 31.03], [-12.44, 0.55, 30.63], [-14.96, 4.59, 30.62], [-14.08, 1.97, 29.31], [-1.5, 3.17, 29.31], [-13.2, 0.02, 27.99], [-0.62, 0.58, 27.99], [-14.2, 1.45, 27.58], [-1.6, 3.72, 27.58], [-0.08, 2.89, 27.22], [-12.67, 2.32, 27.19], [-14.39, 0.96, 25.91], [-10.43, 4.29, 46.51], [-9.48, 2.24, 45.22], [-7.01, 2.69, 45.27], [-10.55, 3.69, 44.95], [-8.05, 1.45, 44.6], [-6.6, 0.47, 44.4], [-9.01, 4.57, 44.4], [-8.15, 2.04, 42.97], [-10.67, 3.17, 43.12], [-7.27, 0.0, 41.75], [-9.79, 0.55, 41.75], [-8.28, 1.41, 41.29], [-10.8, 3.7, 41.37], [-9.29, 2.84, 40.93], [-6.77, 2.29, 40.92], [-10.9, 4.26, 39.61], [-8.39, 0.87, 39.61], [-10.0, 2.29, 38.29], [-7.48, 2.84, 38.3], [-11.01, 3.71, 37.9], [-8.48, 1.42, 37.9], [-6.97, 0.55, 37.5], [-9.49, -0.0, 37.49], [-8.58, 1.97, 36.18], [-11.11, 3.17, 36.18], [-7.68, -0.0, 34.86], [-10.2, 0.54, 34.87], [-8.68, 1.42, 34.47], [-11.21, 3.71, 34.47], [-9.69, 2.84, 34.07], [-7.17, 2.29, 34.07], [-11.3, 4.26, 32.75], [-8.79, 0.87, 32.75], [-10.44, 2.29, 31.46], [-7.91, 2.85, 31.47], [-11.43, 3.72, 31.04], [-8.91, 1.42, 31.06], [-7.39, 0.56, 30.65], [-9.91, 4.58, 30.64], [-9.03, 2.01, 29.37], [-11.56, 3.15, 29.34], [-8.19, 4.57, 28.09], [-10.69, 0.57, 28.13], [-9.18, 1.41, 27.68], [-11.67, 3.74, 27.64], [-10.14, 2.85, 27.26], [-7.66, 2.25, 27.25], [-9.27, 0.92, 25.98], [-5.38, 4.29, 46.51], [-4.44, 2.24, 45.22], [-1.97, 2.69, 45.27], [-5.5, 3.69, 44.95], [-3.0, 1.45, 44.6], [-1.56, 0.47, 44.4], [-3.96, 4.57, 44.4], [-3.11, 2.04, 42.97], [-5.62, 3.17, 43.12], [-2.23, 0.0, 41.75], [-4.75, 0.55, 41.75], [-3.24, 1.41, 41.29], [-5.75, 3.7, 41.37], [-4.24, 2.84, 40.93], [-1.72, 2.29, 40.92], [-5.85, 4.26, 39.61], [-3.35, 0.87, 39.61], [-4.96, 2.29, 38.29], [-2.43, 2.84, 38.3], [-5.96, 3.71, 37.9], [-3.44, 1.42, 37.9], [-1.92, 0.55, 37.5], [-4.44, -0.0, 37.49], [-3.53, 1.97, 36.18], [-6.07, 3.17, 36.18], [-2.64, -0.0, 34.86], [-5.15, 0.54, 34.87], [-3.64, 1.42, 34.47], [-6.16, 3.71, 34.47], [-4.64, 2.84, 34.07], [-2.12, 2.29, 34.07], [-6.25, 4.26, 32.75], [-3.75, 0.87, 32.75], [-5.39, 2.29, 31.44], [-2.87, 2.84, 31.43], [-6.39, 3.71, 31.04], [-3.87, 1.42, 31.03], [-2.35, 0.56, 30.63], [-4.87, 4.58, 30.63], [-4.0, 1.95, 29.29], [-6.52, 3.16, 29.34], [-3.12, 0.0, 27.92], [-5.67, 0.54, 27.96], [-4.15, 1.43, 27.56], [-6.69, 3.7, 27.63], [-5.18, 2.84, 27.22], [-2.63, 2.32, 27.15], [-4.27, 0.88, 25.87]], "largest_force_eV_per_A": 0.09}, "notes_on_the_results": {"warnings": ["AlF₃'s bare levels, and so the dipole, are those of its partly filled plane, and may be far from a real surface's. So may the line-up, where the crystals hardly bond.", "The joined cell has rearranged, moving an atom of F in MgF₂ by 1.4 Å, and another search could end elsewhere.", "The crystals have begun to react or mix, and the values include that. These atoms have lost at least half of their shortest bonds to their own crystal, and are bonded to the other: 2 F of MgF₂ (from Mg to Al)."]}, "run_times": ["structure search with the learned potential PET-MAD and D3 (264 atoms): 968 s on 16 vCPUs (AMD EPYC).", "r²SCAN+rVV10 potentials and edges of a bulk crystal in our DFT code, 2 runs (6 to 8 atoms): 3 to 9 s each on 16 vCPUs (AMD EPYC).", "HSE06 band edges of a bulk crystal in our DFT code, 2 runs (6 to 8 atoms): 5 to 10 s each on 16 vCPUs (Intel Xeon).", "r²SCAN+rVV10 relaxation of a slab in our DFT code, 3 runs (120 to 264 atoms): 128 to 1,160 s each on 16 vCPUs (AMD EPYC, Intel Xeon).", "r²SCAN+rVV10 single point of a slab in our DFT code, 3 runs (120 to 264 atoms): 63 to 534 s each on 16 vCPUs (AMD EPYC, Intel Xeon)."]}